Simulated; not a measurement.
{"material": "P-6m2 ZrTe(10-10) on P-4m2 Si₃Ge(110) [diamond structure (100)]", "family": "metals on semiconductors and insulators", "design": {"substrate": "Si3Ge", "film": "ZrTe", "fit": 1}, "method": "One abrupt interface between two stoichiometric slabs in vacuum, at 0 K, with the film strained to the substrate. Indices are on the axes of each space group's standard setting. Each crystal was relaxed beforehand in r²SCAN+rVV10 in VASP. The learned potential PET-MAD ranked its faces and endings, and with D3 chose the arrangement, and but for magnetic metals and some other magnets set the film's thinning and inner displacements and each slab's far face, which DFT holds as they are. r²SCAN+rVV10 in our DFT code (PAW, 480 eV, dipole correction) relaxed up to 6 Å on each side of the interface, and the same atoms of each slab alone, for up to three pairs of endings. The values are those of the pair with the highest work of separation less the cost of its two cuts, which is the potential's less what the bare slabs gain in DFT. Band edges are those of the unstrained bulk crystals in HSE06, plus any spin–orbit shift from r²SCAN in VASP, lined up by the atoms' potentials in each slab's middle, and followed to the interface along any field there.", "check_against_measurements": {"summary": "The barriers were compared with published measurements on 249 pairs, whatever face was measured and with a pair's two barriers related by its measured gap, and were 0.45 eV off for electrons and 0.53 for holes (root mean square), with the largest misses on wide gaps. Their differences between two substrates under one metal beat predicting none, though for electrons only narrowly without the gaps of over 5 eV, but those between two metals on one substrate didn't: they were 0.44 eV off against 0.38, though 70% of those measured at 0.2 eV or more had the right sign. The works were compared with those of 62 pairs, mostly from liquid drops on ceramics or glass and then raised by 28% (the median by which the solid metals' calculated surface energies exceed their liquids' measured surface tensions), and were 0.76 J/m² too high on average, most of all on nitrides, SiC and diamond, and their differences were worse than predicting none (1.04 against 0.54 J/m²). The dipole is unchecked. Where two metals' barriers were calculated to differ by 0.65 eV or more, the measured difference was typically a third of that, so a ranking of metals is the calculation's, and may not hold in real contacts. The 25 electron barriers that were calculated at 0.6 eV or less, with 1.5 eV or more for holes, were 0.5 eV too low on average. About a fifth of the library was added after this comparison: most of its magnets, ordered alloys and semimetals, every crystal of over 24 atoms, and those with Pr, Nd or a noble gas. Eleven electron barriers with those metals, seven of them Cr's, were then 0.77 eV off, or 0.43 without Cr on BN, which was 2.2 eV too low. Three more were stopped unfinished.", "properties": {"electron barrier": {"bar": "missed, with an error in a change of substrate of 0.63 eV, against a bar of 0.40 and 1.31 for predicting no change", "least_change_taken_as_resolved": "0.65 eV"}, "hole barrier": {"bar": "missed, with an error in a change of substrate of 0.80 eV, against a bar of 0.40 and 1.71 for predicting no change", "least_change_taken_as_resolved": "0.8 eV"}}, "failed": {"a barrier's change between two metals on one substrate": "an error of 0.44 eV, against a bar of 0.40 and 0.38 for predicting no change", "work of separation": "an error in a change of 1.04 J/m², against a bar of 0.45 and 0.54 for predicting no change"}}, "known_limit": "Against measurements of liquid metals on crystals with a gap, this method's works of separation did worse than predicting no change. They are those of ideal, clean faces, and can be many times the measured ones, above all on diamond, SiC and nitrides.", "warnings": ["Under this face, Si₃Ge's ordered cell has planes with unlike shares of Si and Ge, where a random alloy's are alike. So its bare levels and the values belong to this ordering and ending, and needn't be the alloy's.", "Si₃Ge is a small ordered cell, which stands for a crystal whose mixed atoms are usually disordered. Its gap and band edges may differ from a random one's by a few tenths of an eV.", "Nothing tests how far the two crystals would react in time, or whether this interface could be grown. Other faces, endings or oxygen contents can give very different values."], "caution": "Some of these results are doubtful; see the notes after them.", "substrate": {"formula": "Si3Ge", "space_group": "P-4m2", "lattice_lengths_A": [3.868, 3.868, 5.496], "face": "(110)", "cells_in_the_ending": 1, "outer_planes_before_relaxing": "Si, SiGe at 1.4 Å, Si₂ at 2.7 Å (the cut goes through a plane of Si₂, and leaves it partly filled, with Si)", "on_the_relaxed_bare_face": "each element's outermost atom lies at a depth of 0.0 Å for Ge and 0.1 Å for Si", "hse06_gap_eV": 0.82, "r2scan_rvv10_gap_without_spin_orbit_coupling_eV": 0.47, "spin_orbit_coupling_included": true, "bare_ionisation_energy_eV": 5.22, "bare_electron_affinity_eV": 4.4}, "film": {"formula": "ZrTe", "space_group": "P-6m2", "lattice_lengths_A": [3.785, 3.785, 3.873], "face": "(10-10)", "cells_in_the_ending": 1, "outer_planes_before_relaxing": "Te, Zr at 1.1 Å", "on_the_relaxed_bare_face": "each element's outermost atom lies at a depth of 0.0 Å for Te and 1.2 Å for Zr", "note": "The lattice lengths are the unstrained crystal's, and the bare levels the strained film's.", "bare_work_function_eV": 4.64}, "fit": "2 cells of ZrTe(10-10) on 1 of Si₃Ge(110), with [1-213] along [1-10], in 30.1 Å² and 56 atoms; the film is strained by +2.5% and +0.1% in the plane and −1.0% along its normal", "values": {"electron_barrier_eV": 0.38, "hole_barrier_eV": 0.45, "work_of_separation_J_per_m2": 0.86, "shortest_distance_across_A": 2.68, "interface_dipole_eV": -0.14}, "standard_errors": {}, "definitions": {"electron_barrier_eV": "The substrate's conduction edge less the Fermi level.", "hole_barrier_eV": "The Fermi level less the substrate's valence edge.", "work_of_separation_J_per_m2": "The energy to part the interface into two relaxed slabs, with the film still strained.", "shortest_distance_across_A": "The shortest distance between an atom of the substrate and one of the film.", "interface_dipole_eV": "How far joining raises the film's levels against the substrate's, from where a common vacuum level puts them."}, "search": ["the learned potential PET-MAD, with D3's dispersion, relaxed 32 placings, and has a work of separation of 0.90 J/m² for this one", "Si₃Ge ends, before relaxing and in one cell of its face, in Si, SiGe at 1.4 Å, Si₂ at 2.7 Å (the cut goes through a plane of Si₂, and leaves it partly filled, with Si)", "ZrTe ends, before relaxing and in one cell of its face, in Te, Zr at 1.1 Å", "Si₃Ge's indices are on its ordered cell's axes, and its (110) is the (100) face of its parent diamond structure", "the far face of Si₃Ge, away from the interface, is capped with hydrogen, which the count of atoms includes"], "other_endings": [], "bonding": "shortest distance across 2.68 Å (Te–Si, the film's atom first); contacts within 1.17 times their covalent radii and 0.7 Å of both atoms' shortest: Te–Si 6.7 per nm² at 2.68–2.70 Å, Zr–Ge 3.3 per nm² at 3.15 Å, Zr–Si 3.3 per nm² at 3.25 Å", "structure": {"cell_A": [[5.47, 0.0, 0.0], [0.0, 5.496, 0.0], [0.0, 0.0, 50.4]], "symbols": "Si Ge Si Si Si Ge Si Si Si Ge Si Si Si Ge Si Si Si Ge Si Si Si Ge Si Si Si Ge Si Si Si Ge Si Si Si Ge Si Si H H H H Zr Te Zr Te Zr Te Zr Te Zr Te Zr Te Zr Te Zr Te", "substrate_atoms": 40, "positions_from_the_learned_potential_A": [[4.04, 1.4, 7.68], [5.4, 0.07, 9.04], [2.78, 2.71, 9.1], [1.35, 1.4, 10.41], [4.13, 4.1, 10.41], [2.73, 5.49, 11.78], [0.01, 2.76, 11.79], [4.1, 1.41, 13.15], [1.37, 4.09, 13.16], [0.0, 0.0, 14.52], [2.74, 2.75, 14.52], [1.37, 1.4, 15.89], [4.1, 4.09, 15.89], [2.74, 0.0, 17.26], [0.0, 2.75, 17.26], [4.1, 1.4, 18.62], [1.37, 4.09, 18.62], [0.0, 0.0, 19.99], [2.74, 2.75, 19.99], [1.37, 1.4, 21.36], [4.1, 4.09, 21.36], [2.74, 0.0, 22.73], [0.0, 2.75, 22.73], [4.1, 1.4, 24.09], [1.37, 4.09, 24.09], [0.0, 0.0, 25.46], [2.74, 2.75, 25.46], [1.37, 1.41, 26.85], [4.11, 4.08, 26.81], [2.77, 5.48, 28.19], [5.46, 2.77, 28.19], [4.13, 1.41, 29.58], [1.36, 4.11, 29.58], [0.14, 0.13, 31.05], [2.34, 2.34, 30.84], [3.9, 3.91, 31.37], [3.18, 0.55, 6.81], [4.9, 2.25, 6.81], [0.78, 4.77, 8.06], [1.96, 3.56, 8.19], [1.45, 4.18, 43.59], [1.45, 1.43, 42.97], [2.81, 2.81, 40.76], [2.81, 0.06, 39.68], [1.45, 4.18, 37.5], [1.43, 1.43, 36.43], [2.82, 2.82, 34.26], [2.8, 0.05, 33.18], [4.19, 1.43, 43.59], [4.19, 4.18, 42.97], [0.08, 0.06, 40.76], [0.08, 2.81, 39.68], [4.17, 1.45, 37.5], [4.18, 4.2, 36.45], [0.08, 0.07, 34.24], [0.06, 2.81, 33.18]], "relaxed_positions_A": [[4.04, 1.4, 7.68], [5.4, 0.07, 9.04], [2.78, 2.71, 9.1], [1.35, 1.4, 10.41], [4.13, 4.1, 10.41], [2.73, 5.49, 11.78], [0.01, 2.76, 11.79], [4.1, 1.41, 13.15], [1.37, 4.09, 13.16], [0.0, 0.0, 14.52], [2.74, 2.75, 14.52], [1.37, 1.4, 15.89], [4.1, 4.09, 15.89], [2.74, 0.0, 17.26], [0.0, 2.75, 17.26], [4.1, 1.4, 18.62], [1.37, 4.09, 18.62], [0.0, 0.0, 19.99], [2.74, 2.75, 19.99], [1.37, 1.4, 21.36], [4.1, 4.09, 21.36], [2.74, 0.0, 22.73], [0.0, 2.75, 22.73], [4.1, 1.4, 24.09], [1.37, 4.09, 24.09], [0.0, 0.0, 25.46], [2.74, 2.75, 25.46], [1.37, 1.4, 26.85], [4.11, 4.1, 26.82], [2.79, 5.51, 28.21], [5.49, 2.79, 28.2], [4.15, 1.44, 29.6], [1.39, 4.12, 29.6], [0.11, 0.11, 31.04], [2.29, 2.3, 30.88], [3.88, 3.88, 31.35], [3.18, 0.55, 6.81], [4.9, 2.25, 6.81], [0.78, 4.77, 8.06], [1.96, 3.56, 8.19], [1.4, 4.14, 43.55], [1.4, 1.39, 42.93], [2.76, 2.77, 40.71], [2.76, 0.02, 39.63], [1.4, 4.14, 37.45], [1.39, 1.39, 36.39], [2.78, 2.79, 34.21], [2.74, 0.02, 33.16], [4.14, 1.39, 43.55], [4.14, 4.14, 42.93], [0.03, 0.02, 40.71], [0.03, 2.77, 39.63], [4.12, 1.4, 37.45], [4.13, 4.15, 36.41], [0.01, 0.02, 34.19], [0.02, 2.75, 33.16]], "largest_force_eV_per_A": 0.051}, "notes_on_the_results": {"warnings": ["Si₃Ge's bare levels, and so the dipole, are those of its partly filled plane, and may be far from a real surface's. So may the line-up, where the crystals hardly bond.", "Alone, the slab of Si₃Ge has rearranged, moving an atom of Si by 1.5 Å, much as in the joined cell. Its bare levels are that slab's, and the work is measured against it."]}, "run_times": ["structure search with the learned potential PET-MAD and D3 (56 atoms): 88 s on 16 vCPUs (Intel Xeon).", "r²SCAN+rVV10 potentials and edges of a bulk crystal in our DFT code (4 atoms): 4 s on 16 vCPUs (AMD EPYC).", "HSE06 band edges of a bulk crystal in our DFT code (4 atoms): 7 s on 16 vCPUs (AMD EPYC).", "r²SCAN+rVV10 relaxation of a slab in our DFT code, 3 runs (16 to 56 atoms): 41 to 141 s each on 16 vCPUs (Intel Xeon).", "r²SCAN+rVV10 single point of a slab in our DFT code, 3 runs (16 to 56 atoms): 23 to 234 s each on 16 vCPUs (AMD EPYC, Intel Xeon)."]}